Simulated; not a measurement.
{"formula": "Ce2GdRu2", "space_group": "C2/c", "property": "magnetic ground state among collinear orders", "method": {"name": "r²SCAN", "program": "dft", "known_error": "On compounds whose moments are Gd's in our tests, it told rightly whether a magnet has a net moment or is an antiferromagnet in 74 of 88, and gave a net moment to 14 of the 68 antiferromagnets. Its competing phases and elements may have used any of our builds. Put on one zero, their energies agreed within 0.13 meV per atom in nine of ten, but about one magnetic run in fifty ended in another state."}, "notes": ["The moments are spins alone, and a site's is that within a sphere whose radius is about 0.4 of its atom's shortest bond.", "r²SCAN leaves the 4f electron of trivalent Ce at the Fermi level, which can make an insulator a metal. A partly filled 4f shell has several states in r²SCAN, and a calculation can end in one that is up to 0.1 eV per atom above the lowest.", "r²SCAN can choose the wrong magnetic order in a metal."], "caution": "Some of these results are doubtful; see the notes after them.", "values": {"magnetic_order": "antiferromagnetic", "kind_of_order_is_decided_in_this_method": true, "net_moment_μB_per_formula_unit": 0.0, "site_moments_μB": {"Ce": [0.18, -0.18], "Gd": [7.2, -7.2], "Ru": [0.07, -0.07]}, "list_of_orders": [{"order": "the ground state's order (spins opposed in none of the Gd–Gd pairs at 3.79 Å, all at 5.50 Å and all at 6.06 Å)", "energy_meV_per_magnetic_atom": -21}, {"order": "spins opposed in half of the Gd–Gd pairs at 3.79 Å, none at 5.50 Å and half at 6.06 Å", "energy_meV_per_magnetic_atom": -8.2}, {"order": "spins opposed in all of the Gd–Gd pairs at 3.79 Å, all at 5.50 Å and none at 6.06 Å", "energy_meV_per_magnetic_atom": -5.3}, {"order": "spins opposed in all of the Gd–Gd pairs at 3.79 Å, half at 5.50 Å and half at 6.06 Å", "energy_meV_per_magnetic_atom": -4.6}, {"order": "parallel spins", "energy_meV_per_magnetic_atom": 0}]}, "structure": {"cell": {"a": 9.237, "b": 7.857, "c": 6.45, "beta": 99.99}, "sites": [["Ce", "8f", 0.1698, 0.0564, 0.4459], ["Gd", "4e", 0, 0.6315, 0.25], ["Ru", "8f", 0.1471, 0.2646, 0.1932]], "relaxed_in": "r²SCAN", "starting_structure": "a guess, made by putting other elements into another crystal's structure, and relaxing or resizing it with learned potentials"}, "ground_state": {"method": "r²SCAN", "program": "dft", "energy_above_hull_meV_per_atom": 19}, "notes_on_the_results": {"notes": ["By their coarse meshes of k-points, the list's energies can be several meV off.", "Spins are parallel out to 3.83 Å, and opposed in all of the Gd–Gd pairs at 5.48 Å and in all at 6.06 Å. The spins form alternating (100) layers, 4.5 Å apart.", "This is the lowest state found from ten collinear starts. The list's distances and energies, per Gd, are from rougher runs with fewer k-points, on the structure relaxed from parallel spins. With the two compared states relaxed and with the full k-points, this state lies 25 meV per Gd below parallel spins. The list leaves out further states, from −4.1 up."]}}